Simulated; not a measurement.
{"formula": "YSc4In15", "space_group": "P4/mmm", "property": "Bader charges", "method": {"name": "r²SCAN, with Bader's analysis of the density", "program": "our DFT code", "known_error": "In our tests on over 100 crystals, our DFT code's and VASP's mean charges of an element differed by 0.01 e in the median, and by about 0.3 e at most, in perchlorates, where our DFT code's match a calculation with all the electrons."}, "notes": ["Sites are numbered by element in the order of the structure's list, and are given only where an element's atoms differ by 0.05 e or more.", "A Bader charge is not an oxidation state: in a salt it's usually smaller, and in an alloy it also counts how the atoms share the space.", "Our own script averages the atoms' charges, and gives any maximum of the density on a bond between two like atoms of a non-metal or metalloid to those atoms.", "Electrons between the atoms, as in an electride, count as an atom's unless the density has a maximum there."], "structure": {"cell": {"a": 4.523, "c": 22.531}, "sites": [["Y", "1a", 0, 0, 0], ["Sc", "2g", 0, 0, 0.2036], ["Sc", "2g", 0, 0, 0.401], ["In", "1c", 0.5, 0.5, 0], ["In", "2e", 0, 0.5, 0.5], ["In", "2h", 0.5, 0.5, 0.2029], ["In", "2h", 0.5, 0.5, 0.4012], ["In", "4i", 0, 0.5, 0.1048], ["In", "4i", 0, 0.5, 0.3022]], "relaxed_in": "r²SCAN", "starting_structure": "a guess, made by putting other elements into another crystal's structure, and relaxing or resizing it with learned potentials"}, "values": {"mean_charges_e": {"Y": 1.45, "Sc": 1.38, "In": -0.46}, "charges_of_unlike_sites_e": {"In1": -0.52, "In2": -0.47, "In3": -0.44, "In4": -0.44, "In5": -0.46, "In6": -0.47}, "mean_basin_volumes_Å3": {"Y": 17.1, "Sc": 13.3, "In": 26.0}}, "ground_state": {"method": "r²SCAN", "program": "our DFT code", "energy_above_hull_meV_per_atom": 1, "magnetic_order": "none"}, "run_times": {"this_property": ["Our DFT code, r²SCAN single point with Bader charges (20 atoms, 484 k-points): 29 s on 16 vCPUs (AMD EPYC)."]}}